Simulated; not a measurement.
{"series": "Adsorption of ZrCl4 on β-Si₃N₄(0001)", "what_changes": "how the surface is ended", "about": "These values are gathered from the members' own records, and the series may have further members that aren't given here. A pair of members is compared in the methods that have both. The methods disagree on it if two put it in opposite orders, each by more than any stated margin, and it's otherwise too close to tell if one is within that margin. Signs are counted likewise. A percentage is null where the mean size is within the margin. Agreement between methods doesn't show that they're right.", "quantities": [{"quantity": "adsorption energy, in eV", "methods_and_checks": ["Plane-wave PAW DFT, with one adsorbate in a periodic slab's cell. A learned potential proposed the poses, r²SCAN+rVV10 relaxed the best, and the other functionals took its lowest structure, which they relaxed again on metals and left as it was elsewhere, so another form may be lower in them. Each value is for the lowest structure found in which the adsorbate stays whole, counted from the clean slab and the free adsorbate, and is negative for binding. A member that reacted in every start, or in effect in its lowest structure, is missing. Reactions weren't searched for and no barrier was calculated, so a member with no remark on a lower product may be only metastable too. Members can also differ in their cell, as each one's coverage shows, and unlike surfaces in their slab's thickness and in how fully they're ended."], "members": [{"member": "bare β-Si₃N₄(0001)", "note": "0.7 per nm²; Zr bonded to the surface's N at 2.25 Å; counted from a metastable form of the clean slab; its class is unchecked against measurements", "r²SCAN+rVV10": -5.88, "rev-vdW-DF2": -5.32, "RPBE-D3": -4.89, "HSE06-D3": -6.43, "ωB97M-V": -6.2}, {"member": "β-Si₃N₄(0001) with 6.0 Cl and 6.0 NH per nm²", "note": "0.7 per nm²; no bond to the surface; its class is unchecked against measurements", "r²SCAN+rVV10": -0.34, "rev-vdW-DF2": -0.3, "RPBE-D3": -0.33, "HSE06-D3": -0.46, "ωB97M-V": -0.39}, {"member": "β-Si₃N₄(0001) with 6.0 F and 6.0 NH per nm²", "note": "0.7 per nm²; Zr bonded to the surface's F at 2.42 Å; its class is unchecked against measurements", "r²SCAN+rVV10": -0.68, "rev-vdW-DF2": -0.52, "RPBE-D3": -0.51, "HSE06-D3": -0.79, "ωB97M-V": -0.73}, {"member": "β-Si₃N₄(0001) with 6.0 Si–H and 6.0 NH per nm²", "note": "0.7 per nm²; Zr bonded to the surface's H at 2.30 Å, hydrogen-bonded; its class is unchecked against measurements", "r²SCAN+rVV10": -0.67, "rev-vdW-DF2": -0.58, "RPBE-D3": -0.69, "HSE06-D3": -0.9, "ωB97M-V": -0.75}, {"member": "β-Si₃N₄(0001) with 6.0 NH₂ and 6.0 NH per nm²", "note": "0.7 per nm²; Zr bonded to the surface's N at 2.00 Å, hydrogen-bonded, with 1 N–H bond of the slab opened; its class is unchecked against measurements", "r²SCAN+rVV10": -1.54, "rev-vdW-DF2": -1.35, "RPBE-D3": -1.41, "HSE06-D3": -1.81, "ωB97M-V": -1.58}, {"member": "β-Si₃N₄(0001) with 6.0 OH and 6.0 NH per nm²", "note": "0.7 per nm²; Zr bonded to the surface's O at 1.98 Å, hydrogen-bonded, with 1 O–H bond of the slab opened; counted from a metastable form of the clean slab; its class is unchecked against measurements", "r²SCAN+rVV10": -1.41, "rev-vdW-DF2": -1.19, "RPBE-D3": -1.09, "HSE06-D3": -1.57, "ωB97M-V": -1.55}], "agreement": {"margin": 0.05, "all methods": {"on_each_member's_sign": {"agree": 6, "disagree": 0}, "on_each_pair's_order": {"agree": 13, "disagree": 0, "too_close_to_tell": 2}}, "rev-vdW-DF2 against r²SCAN+rVV10": {"on_each_member's_sign": {"agree": 6, "disagree": 0}, "on_each_pair's_order": {"agree": 14, "disagree": 0, "too_close_to_tell": 1}, "mean_difference": 0.21, "mean_absolute_difference_as_percent_of_the_mean_size": 12.0, "mean_absolute_difference_in_changes_between_members_as_percent_of_their_mean_size": 9.7}, "RPBE-D3 against r²SCAN+rVV10": {"on_each_member's_sign": {"agree": 6, "disagree": 0}, "on_each_pair's_order": {"agree": 14, "disagree": 0, "too_close_to_tell": 1}, "mean_difference": 0.267, "mean_absolute_difference_as_percent_of_the_mean_size": 15.6, "mean_absolute_difference_in_changes_between_members_as_percent_of_their_mean_size": 19.4}, "HSE06-D3 against r²SCAN+rVV10": {"on_each_member's_sign": {"agree": 6, "disagree": 0}, "on_each_pair's_order": {"agree": 14, "disagree": 0, "too_close_to_tell": 1}, "mean_difference": -0.24, "mean_absolute_difference_as_percent_of_the_mean_size": 13.7, "mean_absolute_difference_in_changes_between_members_as_percent_of_their_mean_size": 8.8}, "ωB97M-V against r²SCAN+rVV10": {"on_each_member's_sign": {"agree": 6, "disagree": 0}, "on_each_pair's_order": {"agree": 13, "disagree": 0, "too_close_to_tell": 2}, "mean_difference": -0.113, "mean_absolute_difference_as_percent_of_the_mean_size": 6.5, "mean_absolute_difference_in_changes_between_members_as_percent_of_their_mean_size": 5.5}}}]}